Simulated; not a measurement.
{"film": "amorphous InGaZnO₄", "defect": "an added N₂ molecule", "series": "N₂ molecules in amorphous InGaZnO₄, from site to site", "method": "Plane-wave PAW DFT in our DFT code, at the one k-point (¼, ¼, ¼) and at the film's own fixed lattice. r²SCAN found the structures, with the middle of a smooth cutoff at 330 eV in the searches and then at 540 eV. HSE06, DD-PBE0 and HISS are single points at those structures, at 510 eV. DD-PBE0 has 1/ε∞ = 0.276 of exact exchange, by the film's calculated ε∞, and HISS is a double range-separated hybrid. An even number of electrons was relaxed without spin, and then tested for a lower magnetic state in r²SCAN, but not in the hybrids. \"HSE06, relaxed\" is no single point, but has each structure converged again in HSE06. At each charge DFT relaxed starting structures about the site. Where a first round of those gave a form of the wanted sort, with an even number of electrons, a learned potential proposed more. The lowest form of that sort was taken, which needn't be the lowest in the cell. Where hops were searched, it then settled, step by step, into any lower minimum that it reaches with its charge kept, either over less than 0.2 eV or, if that minimum is no hop away, by a way no higher than its lowest hop. The film wasn't annealed about it. Only whole, neutral N₂ was searched. The first starts lay within about 3.5 Å of the chosen O, and were followed wherever they relaxed to. No dispersion correction was added, which would lower a molecule's energy in the film. Its turning and rattling are treated as harmonic vibrations, which is crude in a wide void. A hop moves the defect by over 1.5 Å, or changes which anions are bonded to each other. It keeps its charge all the way, and in r²SCAN has a barrier back of at least 0.15 eV. Ways on which the charge leaves for a band weren't aimed at, and don't count. A hop may only cross the void that it's in, and leaving that can take several times as much, so the lowest doesn't show how mobile it is. It starts beside its cell's widest void, so the barriers to leaving that are probably higher than those between narrower places. A hop's barrier is r²SCAN's highest saddle over the start, with no zero-point energy or correction for images. Where it has several, those within 0.1 eV of that one were tested too, and some lower ones, as where its prefactor is large. Its rate adds the waiting time over any of them that lengthens the wait by a quarter or more in some method. An untested one may still be the slowest. A rate is along that one way, and counts no time in any minimum but the start. A hop's end may fall further. A single hop may be undone, so these aren't the activation energies of diffusion. Climbing-image nudged elastic bands (NEBs) ran towards the likeliest neighbouring minima. A saddle was sought at each hump, and any that converged was relaxed down both sides, until saddles, or NEBs with no hump, joined the two ends, or a few rounds had run. The lowest hops found are given, with each sort of end in turn. Rates are from harmonic transition-state theory with quantum modes and no thermal expansion, times Skodje and Truhlar's tunnelling factor for a parabolic barrier. A prefactor is one saddle's rate divided by exp(−barrier/kT), so it includes the zero-point energy, which the barrier leaves out. Every method's rate has r²SCAN's prefactor, in which any other mode within 15 cm⁻¹ of zero counts as 15. The modes are the whole cell's, at the lower cutoff. Structures and charges are r²SCAN's. A way that was still unjoined after a few rounds of NEBs was dropped, unless those put it under every joined hop, in which case more were run. In, Ga and Zn count as bonded to O, F or N within 2.65, 2.35 and 2.5 Å, and to Cl within 0.35 more. Two anions are bonded within 2.1 Å, or 2.3 with Cl. A metal's count of O leaves out an added O₂. Its bond to O is broken or made if it passes that length by 0.15 Å on both sides.", "film's_making": "The film is modelled by 8 cubic, periodic and stoichiometric cells of 168 atoms, with no surface and no hydrogen of their own. A learned potential cooled each from a melt, at 10 K/ps from 1,900 to 700 K, at no pressure. r²SCAN relaxed the cells to zero pressure, though a cube keeps a shear stress of about 1 GPa, and aged them: it put a vacancy (neutral, and +2) or a proton at each O, or a hydride beside each metal atom, relaxed, undid that and relaxed again, and kept any form that was over 0.04 eV lower with no O–O or metal–metal bond. A wider search can still find lower ones. A sputtered or ALD film isn't made so, and its structure may differ.", "known_errors": "At 14 sites of seven such defects in two compositions, r²SCAN's search was repeated with about twice the starts and paths. Two, of F and Cl in an O's place, found lower starts and hadn't ended. Of the others' 14 lowest barriers, eight stayed within 0.05 eV, and six fell, by 3 to 23%, so a lower hop is often missed. Converged again in cells four times as large, in r²SCAN at the lower cutoff, 13 barriers moved by 0.06 eV (root mean square; 4% of their mean), and one of them by about 20%. Another, which moves 26 atoms, didn't converge there. At the same structures, 94 r²SCAN barriers, none of them O₂'s, differed in VASP by 0.05 eV (root mean square; 4% of their mean), and the oxide ion's by 9%. Against the RPA at the same structures, 131 barriers of F, Cl, N₂ and the oxide ion differed by 8% in r²SCAN, 4% in HSE06, 5% in DD-PBE0 and 14% in HISS (root mean squares, over their mean of 1.3 eV). These defects' prefactors weren't tested, and nor was the harmonic approximation.", "lab_check": "We know of no measured barrier or rate that is surely this defect's, so these values are unchecked.", "cell": {"atoms": "In24 Ga24 Zn24 O96", "side_Å": 12.93, "film's_density_g/cm³": 5.84}, "site": "cell 1, site 133, an O that was chosen beside its cell's widest void", "charges": [{"charge": "0", "start": {"it_is": "an N₂ molecule", "bonds": ["N–N at 1.093 Å"], "its_anions": [{"atom": "N", "its_metals_(and_how_many_O_each_has)": "none", "Bader_charge_e": -0.02}, {"atom": "N", "its_metals_(and_how_many_O_each_has)": "none", "Bader_charge_e": -0.03}]}, "search": "24 relaxations at neighbouring places, 31 NEBs and 15 saddles, some of which may be the same", "hops": [{"hop": "N₂ moves to another place", "its_move_Å": 4.94, "saddles_on_the_way": 2, "film's_change": {"furthest_move": "N by 5.39 Å", "move_over_0.5_Å": "2 N, 10 O, 6 Ga, 6 Zn and 1 In", "bonds_broken": "2 In–O, 5 Ga–O and 4 Zn–O", "bonds_made": "4 In–O, 8 Ga–O and 5 Zn–O"}, "saddle": {"its_unstable_mode_moves_most": "N", "bonds": ["N–N at 1.097 Å"], "its_anions": [{"atom": "N", "its_metals_(and_how_many_O_each_has)": "none", "Bader_charge_e": 0.01}, {"atom": "N", "its_metals_(and_how_many_O_each_has)": "none", "Bader_charge_e": -0.09}], "atoms_within_3.5_Å_of_the_moving_N_xyz": "N 0.00 0.00 0.00; N 0.25 0.29 -1.03; O 2.46 0.18 0.55; O -1.08 -1.84 -1.43; Zn 1.62 -1.22 1.65; Ga -1.28 2.36 -0.07; O 0.58 2.76 -0.36; O -2.27 1.28 -1.16; Ga 0.54 -2.61 -1.06; Ga 2.15 1.99 0.50; O -1.55 2.13 1.70; O 1.05 -2.87 0.71; Zn -2.30 -0.37 -2.19; O 1.93 -1.76 -1.91; Ga -2.51 -2.37 -0.35", "imaginary_wavenumber_cm⁻¹": 102}, "end": {"it_is": "an N₂ molecule", "bonds": ["N–N at 1.097 Å"], "its_anions": [{"atom": "N", "its_metals_(and_how_many_O_each_has)": "none", "Bader_charge_e": -0.06}, {"atom": "N", "its_metals_(and_how_many_O_each_has)": "none", "Bader_charge_e": -0.05}]}, "end_over_the_start_eV": {"r²SCAN": 1.92, "HSE06": 2.18, "DD-PBE0": 2.2, "HISS": 2.45, "HSE06, relaxed": 2.15}, "barrier_eV": {"r²SCAN": 2.87, "HSE06": 3.12, "DD-PBE0": 3.15, "HISS": 3.49, "HSE06, relaxed": 3.09}, "barrier's_range_across_methods": {"eV": 0.63, "percent_of_their_mean": 20}, "zero-point_change_eV": -0.06, "rates": {"100 °C": {"prefactor_THz": 9.3, "log10_of_the_rate_per_second": {"r²SCAN": -25.7, "HSE06": -29.2, "DD-PBE0": -29.6, "HISS": -34.2, "HSE06, relaxed": -28.8}, "range_in_decades": 8.5}, "250 °C": {"prefactor_THz": 6.5, "log10_of_the_rate_per_second": {"r²SCAN": -14.8, "HSE06": -17.2, "DD-PBE0": -17.5, "HISS": -20.9, "HSE06, relaxed": -17.0}, "range_in_decades": 6.1}, "400 °C": {"prefactor_THz": 5.6, "log10_of_the_rate_per_second": {"r²SCAN": -8.7, "HSE06": -10.6, "DD-PBE0": -10.8, "HISS": -13.4, "HSE06, relaxed": -10.4}, "range_in_decades": 4.7}}, "notes": ["Much of the cell rearranges on the way, so its barrier and prefactor may depend strongly on the cell's size."]}], "barriers_of_the_other_hops_that_were_found,_in_r²SCAN_at_the_lower_cutoff_eV": [3.06, 3.6, 3.72, 3.79]}], "note_on_the_runs": "A run of rough relaxations has up to four, with the time of all and the steps of the longest.", "run_times": ["rough r²SCAN relaxations of a search, in our DFT code, 6 runs (170 atoms): 566 to 1,358 s each on 4 vCPUs (AMD EPYC, Intel Xeon).", "rough r²SCAN bands, with their saddles and descents, in our DFT code, 31 runs (170 atoms): 205 to 6,239 s each on 4 vCPUs (AMD EPYC, Intel Xeon).", "r²SCAN saddle search and single point, in our DFT code (170 atoms): 243 s on 8 vCPUs (AMD EPYC).", "single points in HSE06, DD-PBE0, HISS, with the search for lower states, in our DFT code, 2 runs (170 atoms): 42 to 108 s each on one H100.", "HSE06 saddle search and single point, in our DFT code (170 atoms): 37 s on one H100.", "r²SCAN relaxation and single point, in our DFT code (170 atoms): 195 s on 8 vCPUs (AMD EPYC).", "HSE06 relaxation and single point, in our DFT code (170 atoms): 32 s on one H100.", "the whole cell's rough r²SCAN force constants, by finite differences, in our DFT code, 2 runs (170 atoms): 235 to 254 s each on one H100."]}